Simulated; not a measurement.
{"formula": "Fr2UO2S2", "space_group": "C2/m", "property": "orbital make-up of the electronic states", "method": {"name": "r²SCAN+rVV10, with Löwdin's projections of the states", "program": "our DFT code", "known_error": "In our tests on 61 crystals, our DFT code and VASP agreed within 0.05 eV on a centre and 1 point on a share nine times in ten, but another choice of orbitals often changes a share by 10 to 60% of itself, and typically moves a centre by 0.1 eV, or by 0.3 for an early metal's d and 0.7 for a metal's p."}, "notes": ["Our DFT code projects the states on free atoms' orbitals, made orthogonal by Löwdin's method, and our own script averages over energy, so counts and shares are approximate.", "A shell's centre is the mean energy of the middle 80% of its filled states, over all its element's atoms, and its marks are the means around their 10% and 90% points. Its count includes its share of the bonds, so a formally empty shell has one too.", "What a shell has below the lowest energy that is counted, as in the 2s bands of N, O and F, is left out, so its count can be short.", "Energies are from the valence-band top, and states are counted down to −12 eV. A shell may have gaps between its marks, so its centre is a mean and needn't be a level. Weight in a distant band can pull a mark far out, and the centre too.", "In reality the 5f states of U are much changed by spin–orbit coupling and by correlation, which are left out, so their figures are only a rough guide.", "The shares of the highest filled and the lowest empty state are means over any states that are degenerate with them. Those within 0.3 eV can differ, since a flatter band nearby can outweigh that state.", "The rest of the states lies in shells that aren't named, such as most elements' outer s, or in no orbital, as between the atoms. Most metals' empty p shells aren't projected on, so their neighbours' counts and shares take in part of that weight.", "The d shell of U is wide enough to take in part of the neighbours' states, so its weight in the filled states can be too high.", "The remaining notes are on the crystal's structure and ground state.", "Nearly all the compounds of Fr from which the hull is built are copies of like elements' compounds, so a missing competing phase is likelier than usual.", "The gap in r²SCAN+rVV10 is typically 20 to 30% too narrow, by our tests.", "With spin–orbit coupling a gap in r²SCAN+rVV10 is usually too narrow, so it needn't be nearer the real one than the gap without."], "structure": {"cell": {"a": 13.663, "b": 4.139, "c": 7.924, "beta": 118.46}, "sites": [["Fr", "4i", 0.1751, 0, 0.686], ["U", "2a", 0, 0, 0], ["O", "4i", 0.1468, 0, 0.0607], ["S", "4i", 0.4617, 0, 0.7512]], "relaxed_in": "r²SCAN+rVV10", "starting_structure": "a guess, made by putting other elements into another crystal's structure, with its cell estimated from like compounds, by learned potentials and a fit to DFT's volumes"}, "values": {"filled_shells": {"U 6d": {"electrons_per_atom": 2.3, "centre_eV": -3.8, "lower_mark_eV": -10.2, "upper_mark_eV": -1.2}, "U 5f": {"electrons_per_atom": 2.7, "centre_eV": -2.05, "lower_mark_eV": -3.2, "upper_mark_eV": -0.5}, "O 2p": {"electrons_per_atom": 4.4, "centre_eV": -3.4, "lower_mark_eV": -4.4, "upper_mark_eV": -2.0}, "S 3p": {"electrons_per_atom": 4.7, "centre_eV": -0.88, "lower_mark_eV": -2.2, "upper_mark_eV": -0.2}}, "shares_within_0.3_eV_of_the_valence_band_top_percent": {"S 3p": 79, "O 2p": 11, "U 5f": 3, "U 6d": 2, "the rest": 5}, "shares_within_0.3_eV_of_the_conduction_band_bottom_percent": {"U 5f": 96, "S 3p": 2, "U 6d": 1, "the rest": 1}, "shares_of_the_highest_filled_state_percent": {"S 3p": 84, "O 2p": 8, "U 6d": 3, "the rest": 4}, "shares_of_the_lowest_empty_state_percent": {"U 5f": 99, "the rest": 1}}, "ground_state": {"method": "r²SCAN+rVV10", "program": "our DFT code", "energy_above_hull_meV_per_atom": 0, "magnetic_order": "none"}, "run_times": {"this_property": ["Our DFT code, r²SCAN+rVV10 single point with density of states (7 atoms, 7×7×7 k-mesh, 15×15×15 k-mesh for the density of states): 66 s on 16 vCPUs (AMD EPYC)."]}}